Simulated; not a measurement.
{"formula": "Y3RhC4", "space_group": "Immm", "property": "electric field gradients and quadrupole couplings", "method": {"name": "r²SCAN", "program": "dft", "known_error": "In our tests on 74 crystals, 83 quadrupole couplings of various elements lay typically 10% from the measured ones, and within 25% four times in five, though small ones can be far off."}, "notes": ["The gradients are for atoms at rest. Vzz is the tensor's principal value of largest size. A site's number counts its element's sites in the structure's order."], "caution": "Some of these results are doubtful; see the notes after them.", "values": {"sites": {"Y1": {"Vzz_1e21_V_per_m2": 7.71, "asymmetry": 0.38}, "Y2": {"Vzz_1e21_V_per_m2": -4.41, "asymmetry": 0.09}, "Rh": {"Vzz_1e21_V_per_m2": 2.29, "asymmetry": 0.04}, "C": {"Vzz_1e21_V_per_m2": -1.81, "asymmetry": 0.96, "Vzz_axis": "at 32° to its shortest bond (to C)"}}}, "structure": {"cell": {"a": 3.715, "b": 4.62, "c": 12.998}, "sites": [["Y", "2a", 0, 0, 0], ["Y", "4j", 0.5, 0, 0.3139], ["Rh", "2c", 0.5, 0.5, 0], ["C", "8l", 0, 0.3437, 0.3746]], "relaxed_in": "r²SCAN", "starting_structure": "a guess, made by putting other elements into a known structure and scaling its cell"}, "ground_state": {"method": "r²SCAN", "program": "dft", "energy_above_hull_meV_per_atom": 83, "magnetic_order": "none"}, "notes_on_the_results": {"notes": ["By Löwdin's projections, C's p orbital along the axis of Vzz holds 1.15 electrons, and the two across it 1.09 each on average. These counts move charge from anions to cations, so they compare only between sites with like neighbours, and to about 0.03 electron. In our tests an imbalance of under 0.2 electron followed the gradient poorly.", "At Y1, Y2 and Rh, a coarser mesh of k-points may change the gradient by up to a quarter, or by 0.04 × 10²¹ V/m² where it is small.", "Where the asymmetry is near 1, Vzz's sign and axis say little."]}, "run_times": {"this_property": ["r²SCAN single point with electric field gradients, 2 runs (8 atoms): 8 s (1,875 k-points) and 14 s (3,840 k-points) on 16 vCPUs (AMD EPYC).", "r²SCAN single point (8 atoms, 784 k-points): 22 s on 4 vCPUs (AMD EPYC).", "Together these used 7.3 vCPU-minutes."]}}